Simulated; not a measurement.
{"material": "P6₃/mmc Ta₄AlC₃(0001) on P2₁/c La₂SiO₅(010)", "family": "metals on semiconductors and insulators", "design": {"substrate": "La2SiO5", "film": "Ta4AlC3", "fit": 1}, "method": "One abrupt interface between two stoichiometric slabs in vacuum, at 0 K, with the film strained to the substrate. Indices are on the axes of each space group's standard setting. Each crystal was relaxed beforehand in r²SCAN+rVV10 in VASP. The learned potential PET-MAD ranked its faces and endings, and with D3 chose the arrangement, and but for magnetic metals and some other magnets set the film's thinning and inner displacements and each slab's far face, which DFT holds as they are. r²SCAN+rVV10 in our DFT code (PAW, 480 eV, dipole correction) relaxed up to 6 Å on each side of the interface, and the same atoms of each slab alone, for up to three pairs of endings. The values are those of the pair with the highest work of separation less the cost of its two cuts, which is the potential's less what the bare slabs gain in DFT. Band edges are those of the unstrained bulk crystals in HSE06, plus any spin–orbit shift from r²SCAN in VASP, lined up by the atoms' potentials in each slab's middle, and followed to the interface along any field there.", "check_against_measurements": {"summary": "The barriers were compared with published measurements on 249 pairs, whatever face was measured and with a pair's two barriers related by its measured gap, and were 0.45 eV off for electrons and 0.53 for holes (root mean square), with the largest misses on wide gaps. Their differences between two substrates under one metal beat predicting none, though for electrons only narrowly without the gaps of over 5 eV, but those between two metals on one substrate didn't: they were 0.44 eV off against 0.38, though 70% of those measured at 0.2 eV or more had the right sign. The works were compared with those of 62 pairs, mostly from liquid drops on ceramics or glass and then raised by 28% (the median by which the solid metals' calculated surface energies exceed their liquids' measured surface tensions), and were 0.76 J/m² too high on average, most of all on nitrides, SiC and diamond, and their differences were worse than predicting none (1.04 against 0.54 J/m²). The dipole is unchecked. Where two metals' barriers were calculated to differ by 0.65 eV or more, the measured difference was typically a third of that, so a ranking of metals is the calculation's, and may not hold in real contacts. The 25 electron barriers that were calculated at 0.6 eV or less, with 1.5 eV or more for holes, were 0.5 eV too low on average. About a fifth of the library was added after this comparison: most of its magnets, ordered alloys and semimetals, every crystal of over 24 atoms, and those with Pr, Nd or a noble gas. Eleven electron barriers with those metals, seven of them Cr's, were then 0.77 eV off, or 0.43 without Cr on BN, which was 2.2 eV too low. Three more were stopped unfinished.", "properties": {"electron barrier": {"bar": "missed, with an error in a change of substrate of 0.63 eV, against a bar of 0.40 and 1.31 for predicting no change", "least_change_taken_as_resolved": "0.65 eV"}, "hole barrier": {"bar": "missed, with an error in a change of substrate of 0.80 eV, against a bar of 0.40 and 1.71 for predicting no change", "least_change_taken_as_resolved": "0.8 eV"}}, "failed": {"a barrier's change between two metals on one substrate": "an error of 0.44 eV, against a bar of 0.40 and 0.38 for predicting no change", "work of separation": "an error in a change of 1.04 J/m², against a bar of 0.45 and 0.54 for predicting no change"}}, "known_limit": "Against measurements of liquid metals on crystals with a gap, this method's works of separation did worse than predicting no change. They are those of ideal, clean faces, and can be many times the measured ones, above all on diamond, SiC and nitrides.", "warnings": ["Only those faces of La₂SiO₅ that have small cells were tried, so it may have one of lower energy.", "Nothing tests how far the two crystals would react in time, or whether this interface could be grown. Other faces, endings or oxygen contents can give very different values."], "substrate": {"formula": "La2SiO5", "space_group": "P2_1/c", "lattice_lengths_A": [9.279, 7.502, 7.012], "face": "(010)", "cells_in_the_ending": 1, "outer_planes_before_relaxing": "O, La₂O₂ at 0.8 Å, SiO at 1.3 Å, O at 1.6 Å", "on_the_relaxed_bare_face": "each element's outermost atom lies at a depth of 0.0 Å for O, 0.9 Å for La and 1.2 Å for Si", "hse06_gap_eV": 6.24, "r2scan_rvv10_gap_without_spin_orbit_coupling_eV": 5.07, "spin_orbit_coupling_included": true, "bare_ionisation_energy_eV": 6.88, "bare_electron_affinity_eV": 0.64}, "film": {"formula": "Ta4AlC3", "space_group": "P6_3/mmc", "lattice_lengths_A": [3.118, 3.118, 24.13], "face": "(0001)", "cells_in_the_ending": 1, "outer_planes_before_relaxing": "Al, Ta at 2.2 Å", "on_the_relaxed_bare_face": "each element's outermost atom lies at a depth of 0.0 Å for Al, 2.3 Å for Ta and 3.5 Å for C", "note": "The lattice lengths are the unstrained crystal's, and the bare levels the strained film's.", "bare_work_function_eV": 4.43}, "fit": "15 cells of Ta₄AlC₃(0001) on 2 of La₂SiO₅(010), with [11-20] along [100], in 123.3 Å² and 280 atoms; the film is strained by −0.5% and −1.9% in the plane and +1.3% along its normal", "values": {"electron_barrier_eV": 2.24, "hole_barrier_eV": 4.0, "work_of_separation_J_per_m2": 1.17, "shortest_distance_across_A": 1.8, "interface_dipole_eV": 1.56}, "standard_errors": {"work_of_separation_J_per_m2": 0.01, "electron_barrier_eV": 0.01, "hole_barrier_eV": 0.01, "interface_dipole_eV": 0.26, "shortest_distance_across_A": 0.15}, "definitions": {"electron_barrier_eV": "The substrate's conduction edge less the Fermi level.", "hole_barrier_eV": "The Fermi level less the substrate's valence edge.", "work_of_separation_J_per_m2": "The energy to part the interface into two relaxed slabs, with the film still strained.", "shortest_distance_across_A": "The shortest distance between an atom of the substrate and one of the film.", "interface_dipole_eV": "How far joining raises the film's levels against the substrate's, from where a common vacuum level puts them.", "standard_errors": "Rough allowances for tied endings, a field in a slab, charge in r²SCAN's bands or a semimetal's gap on the k-mesh. They aren't statistical, and leave out the method's own error."}, "search": ["the learned potential PET-MAD, with D3's dispersion, relaxed 32 placings of 2 pairs of endings, and has a work of separation of 1.05 J/m² for this one", "La₂SiO₅ ends, before relaxing and in one cell of its face, in O, La₂O₂ at 0.8 Å, SiO at 1.3 Å, O at 1.6 Å", "Ta₄AlC₃ ends, before relaxing and in one cell of its face, in Al, Ta at 2.2 Å"], "other_endings": ["in the same DFT with Ta₄AlC₃ ending in Ta, C at 1.2 Å, Ta at 2.5 Å, which ranks 0.00 J/m² behind: electron barrier 2.23 eV, hole barrier 4.01 eV, dipole +2.07 eV and work of separation 1.16 J/m², with a bare work function of 4.94 eV for Ta₄AlC₃ and Ta–O nearest across (its joined cell's furthest atom, of O, moved 0.77 Å)", "another pair of endings ties with the first, in this ranking or in the potential's alone, so its values could have come first"], "bonding": "shortest distance across 1.80 Å (Al–O, the film's atom first); contacts within 1.17 times their covalent radii and 0.7 Å of both atoms' shortest: Al–O 3.2 per nm² at 1.80–1.85 Å, Al–La 7.3 per nm² at 3.07–3.79 Å", "structure": {"cell_A": [[-2.962, 8.794, 0.0], [-14.023, 0.0, 0.0], [0.0, 0.0, 44.8]], "symbols": "O La O O La Si O O O O Si La O O La O O La O O La Si O O O O Si La O O La O O La O O La Si O O O O Si La O O La O O La O O La Si O O O O Si La O O La O O La O O La Si O O O O Si La O O La O O La O O La Si O O O O Si La O O La O O La O O La Si O O O O Si La O O La O O La O O La Si O O O O Si La O O La O O La O O La Si O O O O Si La O O La O O La O O La Si O O O O Si La O O La O Ta C Ta C Ta C Ta Al Ta C Ta C Ta C Ta Al Ta C Ta C Ta C Ta Al Ta C Ta C Ta C Ta Al Ta C Ta C Ta C Ta Al Ta C Ta C Ta C Ta Al Ta C Ta C Ta C Ta Al Ta C Ta C Ta C Ta Al Ta C Ta C Ta C Ta Al Ta C Ta C Ta C Ta Al Ta C Ta C Ta C Ta Al Ta C Ta C Ta C Ta Al Ta C Ta C Ta C Ta Al Ta C Ta C Ta C Ta Al Ta C Ta C Ta C Ta Al", "substrate_atoms": 160, "positions_from_the_learned_potential_A": [[-7.29, 3.74, 7.25], [-6.09, 5.48, 8.3], [-14.21, 1.08, 8.04], [-5.99, 7.81, 8.05], [-8.11, 8.63, 8.1], [-7.39, 2.65, 8.41], [-8.26, 6.3, 8.49], [-3.75, 5.42, 8.84], [-6.21, 3.13, 9.47], [-1.72, 2.62, 9.41], [-2.46, 6.11, 9.56], [-1.85, 0.14, 9.73], [-4.22, 0.94, 9.86], [-9.67, 7.7, 9.97], [-3.92, 3.39, 10.25], [-2.1, 5.21, 10.86], [-5.68, 5.25, 10.89], [-7.49, 3.4, 11.61], [-6.06, 7.77, 11.75], [-0.67, 1.0, 11.78], [-5.44, 0.08, 11.8], [-5.89, 6.2, 12.17], [-5.29, 2.57, 12.23], [-2.82, 3.19, 12.49], [-7.14, 5.59, 13.03], [-4.66, 6.22, 13.28], [-4.1, 2.63, 13.33], [-4.57, 8.69, 13.68], [-9.31, 7.8, 13.7], [-3.9, 1.05, 13.74], [-2.47, 5.37, 13.9], [-4.34, 3.58, 14.61], [-7.84, 3.58, 14.64], [-5.97, 5.37, 15.35], [-0.39, 1.05, 15.51], [-5.81, 7.8, 15.55], [-8.07, 8.69, 15.57], [-7.6, 2.63, 15.92], [-8.17, 6.22, 15.97], [-3.64, 5.59, 16.22], [-6.34, 3.2, 16.78], [-1.8, 2.58, 17.03], [-2.37, 6.17, 17.09], [-1.9, 0.1, 17.44], [-4.17, 0.99, 17.45], [-9.58, 7.74, 17.49], [-4.0, 3.42, 17.66], [-2.13, 5.21, 18.36], [-5.64, 5.21, 18.4], [-7.51, 3.42, 19.1], [-6.07, 7.74, 19.26], [-0.66, 0.99, 19.3], [-5.41, 0.1, 19.32], [-5.88, 6.17, 19.67], [-5.31, 2.58, 19.72], [-2.83, 3.2, 19.97], [-7.17, 5.63, 20.51], [-4.69, 6.21, 20.79], [-4.1, 2.6, 20.83], [-4.55, 8.71, 21.17], [-9.27, 7.78, 21.31], [-3.93, 1.03, 21.28], [-2.49, 5.36, 21.35], [-4.33, 3.56, 22.09], [-7.77, 3.52, 22.03], [-6.05, 5.37, 22.73], [-14.34, 1.12, 22.92], [-5.84, 7.87, 23.13], [-8.08, 8.63, 23.2], [-7.52, 2.63, 23.37], [-8.22, 6.21, 23.59], [-3.79, 5.58, 23.6], [-6.26, 3.31, 24.13], [-1.94, 2.59, 24.18], [-2.63, 6.26, 24.51], [-1.84, 0.26, 24.84], [-4.13, 0.93, 25.46], [-9.51, 7.37, 25.59], [-4.02, 3.33, 24.86], [-2.82, 5.45, 25.91], [-14.3, 3.74, 7.25], [-13.11, 5.48, 8.3], [-7.19, 1.08, 8.04], [-13.0, 7.81, 8.05], [-15.13, 8.63, 8.1], [-14.4, 2.65, 8.41], [-15.27, 6.3, 8.49], [-10.76, 5.42, 8.84], [-13.22, 3.13, 9.47], [-8.73, 2.62, 9.41], [-9.47, 6.11, 9.56], [-8.86, 0.14, 9.73], [-11.23, 0.94, 9.86], [-2.66, 7.7, 9.97], [-10.93, 3.39, 10.25], [-9.12, 5.21, 10.86], [-12.69, 5.25, 10.89], [-14.5, 3.4, 11.61], [-13.08, 7.77, 11.75], [-7.68, 1.0, 11.78], [-12.45, 0.08, 11.8], [-12.9, 6.2, 12.17], [-12.31, 2.57, 12.23], [-9.83, 3.19, 12.49], [-14.15, 5.59, 13.03], [-11.68, 6.22, 13.28], [-11.11, 2.63, 13.33], [-11.58, 8.69, 13.68], [-16.33, 7.8, 13.7], [-10.91, 1.05, 13.74], [-9.48, 5.37, 13.9], [-11.35, 3.58, 14.61], [-14.85, 3.58, 14.64], [-12.98, 5.37, 15.35], [-7.41, 1.05, 15.51], [-12.82, 7.8, 15.55], [-15.08, 8.69, 15.57], [-14.61, 2.63, 15.92], [-15.18, 6.22, 15.97], [-10.65, 5.59, 16.22], [-13.35, 3.2, 16.78], [-8.82, 2.58, 17.03], [-9.38, 6.17, 17.09], [-8.91, 0.1, 17.44], [-11.18, 0.99, 17.45], [-16.59, 7.74, 17.49], [-11.01, 3.42, 17.66], [-9.14, 5.21, 18.36], [-12.65, 5.21, 18.4], [-14.52, 3.42, 19.1], [-13.09, 7.74, 19.26], [-7.67, 0.99, 19.3], [-12.42, 0.1, 19.32], [-12.89, 6.17, 19.67], [-12.32, 2.58, 19.72], [-9.84, 3.2, 19.97], [-14.16, 5.66, 20.53], [-11.66, 6.22, 20.76], [-11.1, 2.61, 20.83], [-11.56, 8.72, 21.19], [-16.36, 7.75, 21.18], [-10.91, 1.05, 21.25], [-9.49, 5.37, 21.42], [-11.31, 3.6, 22.09], [-14.79, 3.6, 21.96], [-13.03, 5.38, 22.76], [-7.23, 1.02, 23.05], [-12.76, 7.74, 23.05], [-15.13, 8.61, 23.11], [-14.59, 2.7, 23.28], [-15.29, 6.09, 23.6], [-10.67, 5.54, 23.92], [-13.34, 3.34, 24.1], [-8.87, 2.47, 24.24], [-9.33, 5.95, 24.78], [-8.91, 0.15, 24.85], [-11.04, 0.91, 24.73], [-2.8, 7.84, 24.72], [-11.05, 3.17, 24.8], [-8.94, 4.76, 25.79], [-8.99, 0.68, 37.55], [-12.29, 7.72, 36.32], [-10.65, 0.1, 35.03], [-8.98, 0.69, 33.69], [-12.25, 7.73, 32.36], [-10.64, 0.11, 31.1], [-8.99, 0.71, 29.88], [-12.43, 7.66, 27.71], [-11.99, 1.26, 37.55], [-15.29, 8.3, 36.32], [-13.66, 0.68, 35.03], [-11.98, 1.28, 33.69], [-15.29, 8.3, 32.38], [-13.64, 0.67, 31.1], [-11.97, 1.29, 29.88], [-15.26, 8.33, 27.72], [-0.97, 1.85, 37.55], [-1.31, 0.09, 36.32], [-2.64, 1.27, 35.03], [-0.96, 1.86, 33.69], [-1.32, 0.1, 32.36], [-2.65, 1.29, 31.06], [-0.93, 1.87, 29.94], [-1.16, 0.12, 27.8], [-3.97, 2.44, 37.55], [-4.31, 0.68, 36.32], [-5.64, 1.86, 35.03], [-3.96, 2.45, 33.69], [-4.33, 0.69, 32.33], [-5.65, 1.89, 31.02], [-3.97, 2.46, 29.77], [-4.28, 0.86, 27.31], [-6.97, 3.02, 37.55], [-7.31, 1.27, 36.32], [-8.64, 2.44, 35.03], [-6.97, 3.03, 33.69], [-7.29, 1.28, 32.34], [-8.65, 2.47, 31.07], [-7.01, 3.08, 29.84], [-7.36, 1.45, 27.66], [-10.96, 6.54, 37.55], [-11.3, 4.78, 36.32], [-12.63, 5.96, 35.03], [-10.96, 6.55, 33.69], [-11.26, 4.81, 32.36], [-12.6, 5.98, 31.08], [-10.95, 6.59, 29.79], [-11.47, 4.76, 27.71], [-13.96, 7.13, 37.55], [-14.3, 5.37, 36.32], [-15.63, 6.55, 35.03], [-13.96, 7.14, 33.69], [-14.3, 5.39, 32.38], [-15.63, 6.53, 31.08], [-13.95, 7.14, 29.92], [-14.25, 5.33, 27.75], [-2.94, 7.71, 37.55], [-3.28, 5.96, 36.32], [-4.61, 7.13, 35.03], [-2.94, 7.72, 33.69], [-3.3, 5.96, 32.35], [-4.63, 7.16, 31.04], [-2.91, 7.72, 29.87], [-3.23, 5.87, 27.62], [-5.94, 8.3, 37.55], [-6.28, 6.54, 36.32], [-7.61, 7.72, 35.03], [-5.94, 8.31, 33.69], [-6.3, 6.57, 32.33], [-7.62, 7.75, 31.0], [-5.95, 8.36, 29.82], [-6.19, 6.63, 27.61], [-5.98, 0.09, 37.55], [-9.29, 7.13, 36.32], [-10.61, 8.3, 35.03], [-5.98, 0.1, 33.69], [-9.27, 7.15, 32.32], [-10.58, 8.33, 31.03], [-5.97, 0.16, 29.72], [-9.43, 7.42, 27.46], [-9.97, 3.61, 37.55], [-10.31, 1.85, 36.32], [-11.64, 3.03, 35.03], [-9.97, 3.62, 33.69], [-10.3, 1.87, 32.37], [-11.62, 3.04, 31.09], [-9.97, 3.65, 29.83], [-10.29, 1.85, 27.71], [-12.98, 4.2, 37.55], [-13.32, 2.44, 36.32], [-14.64, 3.61, 35.03], [-12.97, 4.21, 33.69], [-13.3, 2.45, 32.4], [-14.65, 3.63, 31.11], [-12.97, 4.21, 29.94], [-13.26, 2.45, 27.68], [-1.95, 4.78, 37.55], [-2.29, 3.03, 36.32], [-3.62, 4.2, 35.03], [-1.95, 4.79, 33.69], [-2.32, 3.04, 32.35], [-3.64, 4.2, 31.03], [-1.94, 4.78, 29.85], [-2.09, 2.93, 27.72], [-4.96, 5.37, 37.55], [-5.3, 3.61, 36.32], [-6.62, 4.79, 35.03], [-4.95, 5.38, 33.69], [-5.3, 3.63, 32.33], [-6.64, 4.84, 31.02], [-4.95, 5.42, 29.83], [-5.48, 3.74, 27.7], [-7.96, 5.96, 37.55], [-8.3, 4.2, 36.32], [-9.63, 5.37, 35.03], [-7.95, 5.97, 33.69], [-8.29, 4.24, 32.35], [-9.61, 5.41, 31.02], [-7.97, 6.02, 29.72], [-8.41, 4.33, 27.47]], "relaxed_positions_A": [[-7.29, 3.74, 7.25], [-6.09, 5.48, 8.3], [-14.21, 1.08, 8.04], [-5.99, 7.81, 8.05], [-8.11, 8.63, 8.1], [-7.39, 2.65, 8.41], [-8.26, 6.3, 8.49], [-3.75, 5.42, 8.84], [-6.21, 3.13, 9.47], [-1.72, 2.62, 9.41], [-2.46, 6.11, 9.56], [-1.85, 0.14, 9.73], [-4.22, 0.94, 9.86], [-9.67, 7.7, 9.97], [-3.92, 3.39, 10.25], [-2.1, 5.21, 10.86], [-5.68, 5.25, 10.89], [-7.49, 3.4, 11.61], [-6.06, 7.77, 11.75], [-0.67, 1.0, 11.78], [-5.44, 0.08, 11.8], [-5.89, 6.2, 12.17], [-5.29, 2.57, 12.23], [-2.82, 3.19, 12.49], [-7.14, 5.59, 13.03], [-4.66, 6.22, 13.28], [-4.1, 2.63, 13.33], [-4.57, 8.69, 13.68], [-9.31, 7.8, 13.7], [-3.9, 1.05, 13.74], [-2.47, 5.37, 13.9], [-4.34, 3.58, 14.61], [-7.84, 3.58, 14.64], [-5.97, 5.37, 15.35], [-0.39, 1.05, 15.51], [-5.81, 7.8, 15.55], [-8.07, 8.69, 15.57], [-7.6, 2.63, 15.92], [-8.17, 6.22, 15.97], [-3.64, 5.59, 16.22], [-6.34, 3.2, 16.78], [-1.8, 2.58, 17.03], [-2.37, 6.17, 17.09], [-1.9, 0.1, 17.44], [-4.17, 0.99, 17.45], [-9.58, 7.74, 17.49], [-4.0, 3.42, 17.66], [-2.13, 5.21, 18.36], [-5.64, 5.21, 18.4], [-7.51, 3.42, 19.1], [-6.07, 7.74, 19.26], [-0.66, 0.99, 19.3], [-5.41, 0.1, 19.32], [-5.88, 6.17, 19.67], [-5.31, 2.58, 19.72], [-2.83, 3.2, 19.97], [-7.17, 5.63, 20.51], [-4.69, 6.21, 20.79], [-4.1, 2.6, 20.84], [-4.57, 8.7, 21.17], [-9.27, 7.78, 21.29], [-3.94, 1.04, 21.3], [-2.49, 5.34, 21.37], [-4.31, 3.59, 22.09], [-7.73, 3.53, 21.97], [-6.04, 5.36, 22.75], [-14.31, 1.09, 22.87], [-5.85, 7.86, 23.1], [-8.08, 8.62, 23.24], [-7.52, 2.63, 23.31], [-8.23, 6.21, 23.62], [-3.79, 5.57, 23.64], [-6.26, 3.29, 24.09], [-1.97, 2.54, 24.07], [-2.61, 6.24, 24.55], [-1.81, 0.24, 24.81], [-4.17, 0.9, 25.46], [-9.54, 7.38, 25.62], [-4.01, 3.31, 24.88], [-2.76, 5.45, 25.97], [-14.3, 3.74, 7.25], [-13.11, 5.48, 8.3], [-7.19, 1.08, 8.04], [-13.0, 7.81, 8.05], [-15.13, 8.63, 8.1], [-14.4, 2.65, 8.41], [-15.27, 6.3, 8.49], [-10.76, 5.42, 8.84], [-13.22, 3.13, 9.47], [-8.73, 2.62, 9.41], [-9.47, 6.11, 9.56], [-8.86, 0.14, 9.73], [-11.23, 0.94, 9.86], [-2.66, 7.7, 9.97], [-10.93, 3.39, 10.25], [-9.12, 5.21, 10.86], [-12.69, 5.25, 10.89], [-14.5, 3.4, 11.61], [-13.08, 7.77, 11.75], [-7.68, 1.0, 11.78], [-12.45, 0.08, 11.8], [-12.9, 6.2, 12.17], [-12.31, 2.57, 12.23], [-9.83, 3.19, 12.49], [-14.15, 5.59, 13.03], [-11.68, 6.22, 13.28], [-11.11, 2.63, 13.33], [-11.58, 8.69, 13.68], [-16.33, 7.8, 13.7], [-10.91, 1.05, 13.74], [-9.48, 5.37, 13.9], [-11.35, 3.58, 14.61], [-14.85, 3.58, 14.64], [-12.98, 5.37, 15.35], [-7.41, 1.05, 15.51], [-12.82, 7.8, 15.55], [-15.08, 8.69, 15.57], [-14.61, 2.63, 15.92], [-15.18, 6.22, 15.97], [-10.65, 5.59, 16.22], [-13.35, 3.2, 16.78], [-8.82, 2.58, 17.03], [-9.38, 6.17, 17.09], [-8.91, 0.1, 17.44], [-11.18, 0.99, 17.45], [-16.59, 7.74, 17.49], [-11.01, 3.42, 17.66], [-9.14, 5.21, 18.36], [-12.65, 5.21, 18.4], [-14.52, 3.42, 19.1], [-13.09, 7.74, 19.26], [-7.67, 0.99, 19.3], [-12.42, 0.1, 19.32], [-12.89, 6.17, 19.67], [-12.32, 2.58, 19.72], [-9.84, 3.2, 19.97], [-14.17, 5.66, 20.53], [-11.65, 6.21, 20.76], [-11.1, 2.61, 20.83], [-11.56, 8.7, 21.2], [-16.36, 7.74, 21.15], [-10.91, 1.05, 21.25], [-9.49, 5.37, 21.43], [-11.3, 3.6, 22.09], [-14.77, 3.57, 21.88], [-13.04, 5.37, 22.77], [-7.23, 1.02, 23.01], [-12.78, 7.74, 23.04], [-15.12, 8.58, 23.09], [-14.6, 2.68, 23.22], [-15.29, 6.06, 23.61], [-10.67, 5.57, 23.89], [-13.38, 3.33, 24.07], [-8.89, 2.5, 24.15], [-9.36, 5.96, 24.79], [-8.94, 0.18, 24.86], [-11.06, 0.93, 24.67], [-2.77, 7.82, 24.74], [-11.05, 3.18, 24.74], [-9.04, 4.77, 25.85], [-8.97, 0.66, 37.6], [-12.27, 7.7, 36.37], [-10.64, 0.08, 35.08], [-8.96, 0.67, 33.74], [-12.26, 7.71, 32.41], [-10.63, 0.07, 31.15], [-8.98, 0.68, 29.93], [-12.51, 7.55, 27.65], [-11.97, 1.25, 37.6], [-15.27, 8.28, 36.37], [-13.64, 0.67, 35.08], [-11.96, 1.26, 33.74], [-15.27, 8.29, 32.42], [-13.62, 0.64, 31.16], [-11.95, 1.26, 29.96], [-15.17, 8.41, 27.74], [-0.95, 1.83, 37.6], [-1.29, 0.08, 36.37], [-2.62, 1.25, 35.08], [-0.94, 1.84, 33.74], [-1.29, 0.08, 32.41], [-2.63, 1.27, 31.1], [-0.91, 1.84, 30.0], [-1.13, 0.17, 27.81], [-3.95, 2.42, 37.6], [-4.29, 0.66, 36.37], [-5.62, 1.84, 35.08], [-3.95, 2.43, 33.74], [-4.29, 0.68, 32.37], [-5.62, 1.87, 31.08], [-3.94, 2.46, 29.83], [-4.2, 0.91, 27.3], [-6.95, 3.01, 37.6], [-7.29, 1.25, 36.37], [-8.62, 2.43, 35.08], [-6.95, 3.02, 33.74], [-7.28, 1.26, 32.39], [-8.64, 2.44, 31.12], [-6.98, 3.06, 29.91], [-7.41, 1.53, 27.62], [-10.94, 6.52, 37.6], [-11.28, 4.77, 36.37], [-12.61, 5.94, 35.08], [-10.94, 6.53, 33.74], [-11.27, 4.79, 32.41], [-12.59, 5.96, 31.14], [-10.95, 6.56, 29.85], [-11.52, 4.73, 27.71], [-13.94, 7.11, 37.6], [-14.28, 5.35, 36.37], [-15.61, 6.53, 35.08], [-13.94, 7.12, 33.74], [-14.29, 5.36, 32.42], [-15.62, 6.51, 31.14], [-13.94, 7.1, 29.95], [-14.19, 5.18, 27.74], [-2.92, 7.7, 37.6], [-3.26, 5.94, 36.37], [-4.59, 7.12, 35.08], [-2.92, 7.71, 33.74], [-3.27, 5.95, 32.39], [-4.6, 7.14, 31.1], [-2.89, 7.7, 29.9], [-3.24, 5.83, 27.66], [-5.93, 8.28, 37.6], [-6.27, 6.53, 36.37], [-7.59, 7.7, 35.08], [-5.92, 8.29, 33.74], [-6.27, 6.55, 32.38], [-7.6, 7.73, 31.05], [-5.92, 8.33, 29.86], [-6.14, 6.53, 27.53], [-5.97, 0.08, 37.6], [-9.27, 7.11, 36.37], [-10.6, 8.29, 35.08], [-5.96, 0.09, 33.74], [-9.26, 7.14, 32.36], [-10.57, 8.3, 31.08], [-5.96, 0.15, 29.8], [-9.54, 7.47, 27.47], [-9.96, 3.59, 37.6], [-10.29, 1.84, 36.37], [-11.62, 3.01, 35.08], [-9.95, 3.6, 33.74], [-10.28, 1.85, 32.42], [-11.6, 3.02, 31.16], [-9.97, 3.63, 29.89], [-10.24, 1.84, 27.69], [-12.96, 4.18, 37.6], [-13.3, 2.42, 36.37], [-14.63, 3.6, 35.08], [-12.95, 4.19, 33.74], [-13.29, 2.43, 32.44], [-14.63, 3.61, 31.17], [-12.94, 4.18, 30.0], [-13.23, 2.43, 27.75], [-1.94, 4.77, 37.6], [-2.28, 3.01, 36.37], [-3.6, 4.18, 35.08], [-1.93, 4.78, 33.74], [-2.29, 3.02, 32.41], [-3.6, 4.19, 31.1], [-1.91, 4.75, 29.89], [-1.99, 2.81, 27.66], [-4.94, 5.35, 37.6], [-5.28, 3.59, 36.37], [-6.61, 4.77, 35.08], [-4.93, 5.36, 33.74], [-5.28, 3.61, 32.39], [-6.62, 4.82, 31.09], [-4.93, 5.38, 29.89], [-5.55, 3.7, 27.68], [-7.94, 5.94, 37.6], [-8.28, 4.18, 36.37], [-9.61, 5.36, 35.08], [-7.94, 5.95, 33.74], [-8.28, 4.21, 32.39], [-9.6, 5.39, 31.07], [-7.93, 5.99, 29.8], [-8.47, 4.39, 27.51]], "largest_force_eV_per_A": 0.073}, "run_times": ["structure search with the learned potential PET-MAD and D3 (280 atoms): 933 s on 16 vCPUs (AMD EPYC).", "r²SCAN+rVV10 potentials and edges of a bulk crystal in our DFT code (32 atoms): 19 s on 16 vCPUs (Intel Xeon).", "HSE06 band edges of a bulk crystal in our DFT code (32 atoms): 12 s on 60 vCPUs (AMD EPYC).", "r²SCAN+rVV10 relaxation of a slab in our DFT code, 5 runs (120 to 280 atoms): 136 to 2,945 s each on 16 vCPUs (AMD EPYC).", "r²SCAN+rVV10 single point of a slab in our DFT code, 2 runs (280 atoms): 476 to 522 s each on 60 vCPUs (Intel Xeon).", "r²SCAN+rVV10 single point of a slab in our DFT code, 3 runs (120 to 160 atoms): 123 to 311 s each on 16 vCPUs (AMD EPYC)."]}